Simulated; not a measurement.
{"formula": "AgRhF4", "space_group": "P2_1/c", "property": "elastic stiffness", "method": {"name": "r²SCAN, from the stresses under strains of about 1% with the atoms relaxed, at 0 K", "program": "dft", "known_error": "In our tests of r²SCAN on semiconductors and insulators without moments, the bulk modulus was typically 6% from the measured one (167 crystals), and the shear modulus 4%, mostly too high (57)."}, "notes": ["The constants are the independent ones, in Voigt's notation, with x along a and y in the plane of a and b.", "The first three moduli are a polycrystal's, as Hill's means of Reuss's and Voigt's bounds, and they give the sound speeds and the Debye temperature. The hydrostatic bulk modulus is a single crystal's, in the limit of zero pressure. The minimum conductivity is Cahill's estimate of what vibrations alone would carry in the same solid fully disordered, at high temperature, and isn't the crystal's.", "An elastically stable crystal can still have unstable vibrations.", "The remaining notes are on the crystal's structure and ground state.", "r²SCAN puts Cu's and Ag's filled d levels too high, so such a compound's gap is typically 1 to 2 eV too narrow, and can close."], "caution": "Some of these results are doubtful; see the notes after them.", "structure": {"cell": {"a": 6.086, "b": 4.974, "c": 5.222, "beta": 95.63}, "sites": [["Ag", "2a", 0, 0, 0], ["Rh", "2d", 0.5, 0, 0.5], ["F", "4e", 0.1963, 0.1244, 0.4009], ["F", "4e", 0.3928, 0.6674, 0.3118]], "relaxed_in": "r²SCAN", "starting_structure": "a guess, made by putting other elements into another crystal's structure, and relaxing or resizing it with learned potentials"}, "values": {"bulk_modulus_GPa": 64.9, "shear_modulus_GPa": 24.2, "young_modulus_GPa": 64.6, "poisson_ratio": 0.33, "elastically_stable": true, "elastic_constants_GPa": {"C11": 103, "C12": 58.7, "C13": 51.5, "C22": 94.1, "C23": 66.2, "C33": 101, "C44": 51.8, "C55": 16.7, "C66": 32.6, "C15": 15.9, "C25": 9.9, "C35": 19.3, "C46": -9.1}, "density_g_per_cm3": 6.05, "hydrostatic_bulk_modulus_GPa": 57.3, "bulk_modulus_bounds_GPa": [57.3, 72.4], "shear_modulus_bounds_GPa": [20.0, 28.4], "universal_anisotropy_index": 2.4, "bulk_over_shear_modulus": 2.68, "young_moduli_along_x_y_z_GPa": [60.6, 41.0, 45.0], "linear_compressibilities_along_x_y_z_per_TPa": [6.93, 2.49, 8.02], "longitudinal_sound_speed_km_per_s": 4.01, "transverse_sound_speed_km_per_s": 2.0, "mean_sound_speed_km_per_s": 2.24, "debye_temperature_K": 283, "minimum_lattice_thermal_conductivity_W_per_m_K": 0.8}, "ground_state": {"method": "r²SCAN", "program": "dft", "energy_above_hull_meV_per_atom": 4, "magnetic_order": "none"}, "notes_on_the_results": {"notes": ["The crystal is so anisotropic that its polycrystal's shear modulus, and what follows from that, is only a rough guide."]}, "run_times": {"this_property": ["r²SCAN relaxation in a fixed cell for the elastic constants, 9 runs (12 atoms, 336 k-points): from 9 s (1 step) to 27 s (3 steps) on 16 vCPUs, summing to 2.9 min."]}}